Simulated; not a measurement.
{"formula": "La4Rh4Ge3", "space_group": "C2/c", "property": "orbital make-up of the electronic states", "method": {"name": "r²SCAN, with Löwdin's projections of the states", "program": "our DFT code", "known_error": "In our tests on 61 crystals, our DFT code and VASP agreed within 0.05 eV on a centre and 1 point on a share nine times in ten, but another choice of orbitals often changes a share by 10 to 60% of itself, and typically moves a centre by 0.1 eV, or by 0.3 for an early metal's d and 0.7 for a metal's p."}, "notes": ["Our DFT code projects the states on free atoms' orbitals, made orthogonal by Löwdin's method, and our own script averages over energy, so counts and shares are approximate.", "A shell's centre is the mean energy of the middle 80% of its filled states, over all its element's atoms, and its marks are the means around their 10% and 90% points. Its count includes its share of the bonds, so a formally empty shell has one too.", "Energies are from the Fermi level, and states are counted down to −12 eV, or −17 for La 5d, Ge 4s and Ge 4p. A shell may have gaps between its marks, so its centre is a mean and needn't be a level. Weight in a distant band can pull a mark far out, and the centre too.", "Densities of states are of both spins, and are converged to about 5%, except beside narrow peaks and in dips. Those at the Fermi level are averaged over about 0.1 eV, so beside a steep edge they take in its tail.", "The rest of the states lies in shells that aren't named, such as most elements' outer s, or in no orbital, as between the atoms. Most metals' empty p shells aren't projected on, so their neighbours' counts and shares take in part of that weight.", "The d shell of La is wide enough to take in part of the neighbours' states, so its weight in the filled states and at the Fermi level can be too high.", "The f shell of La is empty in the free atom, so its count is mixed in from other states, and its weight in the filled states and at the Fermi level depends much on the projection."], "structure": {"cell": {"a": 21.06, "b": 5.89, "c": 8.18, "beta": 111.67}, "sites": [["La", "8f", 0.066, 0.1515, 0.1706], ["La", "8f", 0.1706, 0.3906, 0.9025], ["Rh", "8f", 0.061, 0.3652, 0.5178], ["Rh", "8f", 0.2187, 0.145, 0.3251], ["Ge", "4e", 0, 0.6391, 0.25], ["Ge", "8f", 0.1738, 0.119, 0.5693]], "relaxed_in": "r²SCAN", "starting_structure": "a guess, made by putting other elements into another crystal's structure, and relaxing or resizing it with learned potentials"}, "values": {"filled_shells": {"La 5d": {"electrons_per_atom": 2.1, "centre_eV": -2.5, "lower_mark_eV": -6.3, "upper_mark_eV": -0.5}, "La 4f": {"electrons_per_atom": 0.2, "centre_eV": -1.87, "lower_mark_eV": -3.8, "upper_mark_eV": -0.4}, "Rh 4d": {"electrons_per_atom": 8.3, "centre_eV": -2.54, "lower_mark_eV": -4.0, "upper_mark_eV": -1.3}, "Ge 4s": {"electrons_per_atom": 1.3, "centre_eV": -8.9, "lower_mark_eV": -9.3, "upper_mark_eV": -5.9}, "Ge 4p": {"electrons_per_atom": 2.8, "centre_eV": -2.8, "lower_mark_eV": -4.4, "upper_mark_eV": -0.6}}, "states_at_the_fermi_level_per_eV_per_atom": 0.42, "mean_states_per_eV_per_atom_in_ranges_from_the_fermi_level": {"−1.5 to 0 eV": 0.57, "−0.3 to 0 eV": 0.5, "0 to 0.3 eV": 0.4, "0 to 1.5 eV": 0.72}, "shares_at_the_fermi_level_percent": {"La 5d": 34, "Rh 4d": 29, "Ge 4p": 22, "La 4f": 5, "Ge 4s": 1, "the rest": 9}, "states_at_the_fermi_level_per_eV_per_atom_of_its_element": {"La 5d": 0.4, "La 4f": 0.062, "Rh 4d": 0.33, "Ge 4s": 0.02, "Ge 4p": 0.33}}, "ground_state": {"method": "r²SCAN", "program": "our DFT code", "energy_above_hull_meV_per_atom": 0, "magnetic_order": "none"}, "notes_on_the_results": {"notes": ["Within 1.5 eV of the Fermi level the density of states, per eV and atom and averaged over about 0.1 eV, is highest (1.06) at +1.00 eV. Within 1.5 eV of the Fermi level it is lowest (0.36) at +0.30 eV."]}, "run_times": {"this_property": ["Our DFT code, r²SCAN single point with density of states (22 atoms, 245 k-points, 1,296-point k-mesh for the density of states): 7.3 min on 16 vCPUs (Intel Xeon)."]}}